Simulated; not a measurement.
{"property": "binding of a point defect to a dislocation", "host": "Nb", "host_structure": "bcc", "dislocation": "1/2⟨111⟩ 71° mixed dislocation", "burgers_vector": "1/2⟨111⟩, 2.83 Å long", "line": "⟨111⟩", "glide_plane": "{110}", "defect": "Si in place of Nb", "series": ["Substitutes for Nb, and its vacancy, at the 1/2⟨111⟩ 71° mixed dislocation in Nb, by defect", "Si in place of Nb at the dislocations of Nb, by dislocation", "Substitutional Si at the 1/2⟨111⟩ 71° mixed dislocation in bcc elements, by host"], "definition": "The defect's energy in the perfect crystal less that at its best place found at the core, each over the same cell without it, so that a positive value means attraction. The defect is defined by the atoms added and removed, and may take any shape.", "cell": "A periodic cell of 414 atoms, 8.5 Å long along the line, has two straight dislocations of opposite sign. Each lies 19 Å from the nearest other, and the cell was strained to cancel its mean normal stresses across the line, which leaves shear stresses of up to 0.2 GPa. One dislocation takes the defect.", "method": "Plane-wave PAW DFT in our DFT code, at 0 K, with no vibrations or spin–orbit coupling. Every run has a cutoff of 330 eV (the middle of its fade, and below the program's default for many elements) and Gaussian smearing of 0.25 eV. PBEsol relaxed the structures, at its own lattice. The values in r²SCAN and RPBE are single points on those, scaled to each one's own volume. Each supercell's energy follows our DFT code's search for lower electronic states, magnetic ones included. The reference is a perfect supercell of 216 atoms with the same length along the line. Forces are under 0.02 eV/Å, with the atoms over 11 Å across the line from the defect held, on a 1×1×2 k-mesh that is shifted by a quarter step. Half-shifted meshes of 2×2×7 and 3×3×7 in the two cells, run from the same moments with no new search, change PBEsol's binding by +0.08 eV, which is added to each method's value. They also decide between places within 0.08 eV.", "search": "At the core the learned potential PET-MAD made 32 relaxations, from unlike sites and from random leaps. DFT relaxed 3 structures: the lowest of those and some sites picked for their strain or bonding. The perfect crystal was searched likewise, with 1 in DFT.", "known_errors": "This kind of calculation narrowly missed its check against measurements. r²SCAN gave 9 of 13 bindings within a factor of 1.5 (median error 18%), while H in Al, N in Fe, O in Ta and Ag in Al were 36 to 70% too weak. Differences between like cases had 13 of 16 signs right, but a median error of 53%, where 50% was allowed. That covers only the hosts Al, Fe, Ni, Cu, Ag, Ta and W. In a test with embedded-atom potentials, this cell bound a vacancy 14% more strongly in W and 15% more strongly in Fe than a cell over twice as wide. In 5 DFT repeats, a line at least half as long again changed the binding by 0.015 eV (3%) on average. In 11 random cases, a search twice as wide and from another seed changed none by over 0.03 eV (3%). On nine bindings in Al, Cu, Mo and W, eight of them in smaller cells, r²SCAN in VASP differed by 0.012 eV (2%) on average, and by at most 0.035 eV (9%). On 27 in Al, Nb and Ta it differed by 0.029 eV (4%) on average, and most for Fe, whose moments differed too: by 0.12 eV (14%) in Ta, and by 0.23 eV in Nb, where our DFT code found no binding. In 58 tests of r²SCAN, PBEsol and RPBE on small cells, these settings gave forces within 0.5% of those at 600 eV with the default cores.", "binding_energy_eV": {"PBEsol": 0.74, "r²SCAN": 0.81, "RPBE": 0.79}, "agreement": "All find attraction. They span 0.07 eV, or 9% of their mean size.", "by_place": {"about": "PBEsol's binding at each unlike place that it relaxed, on the relaxations' mesh, plus the finer meshes' change of the best place's binding. So the other rows can be 0.1 eV off.", "columns": ["x from the core's middle (Å)", "y", "the clean site's volume (% over the crystal's)", "nearest atoms", "binding (eV)"], "rows": [[1.3, -0.8, -4.1, "11 Nb at 2.55–3.08 Å", 0.74], [14.1, 0.1, -0.1, "14 Nb at 2.79–3.24 Å", -0.01, "between the dislocations"], [2.0, 1.9, 10.0, "10 Nb at 2.68–3.06 Å", -0.23]]}, "structures_in_PBEsol": {"about": "Of the main states. Atoms are given in Å from the guest, with z along the line, and at the core y normal to {110}. The crystal's nearest neighbours are 2.83 Å apart. A Löwdin charge depends on its basis, and suits only a comparison of the two places.", "clean_core": {"atoms_unlike_the_crystal's_by_common_neighbour_analysis_in_2.83_ang_of_line": {"other": 4}}, "at_the_core": {"ang_from_the_core's_middle": 1.5, "side": "the extra half-plane's (compressed)", "clean_site's_Voronoi_volume_percent_over_the_crystal's": -4.1, "nearest_atoms": "11 Nb at 2.55–3.08 Å", "ang_off_its_site": 0.12, "host_atoms_that_moved_over_0.3_bonds": 0, "Lowdin_charge_e": -0.31, "moment_added_to_the_cell_muB": 0.0, "atoms": ["Si 0.00 0.00 0.00", "Nb 2.38 0.37 0.83", "Nb -2.35 0.18 -1.01", "Nb -1.23 -2.26 0.89", "Nb 1.33 -2.15 -1.05", "Nb 0.01 0.08 2.76", "Nb -0.09 0.11 -2.77", "Nb 0.17 2.51 -1.31", "Nb 0.19 2.49 1.45", "Nb -2.31 0.15 1.73", "Nb 2.33 0.35 -1.96", "Nb 1.33 -2.15 1.76", "Nb -1.25 -2.27 -1.92", "Nb -2.90 2.65 0.23", "Nb 3.17 2.78 -0.28"]}, "in_the_perfect_crystal": {"nearest_atoms": "14 Nb at 2.80–3.22 Å", "ang_off_its_site": 0.0, "host_atoms_that_moved_over_0.3_bonds": 0, "Lowdin_charge_e": -0.37, "moment_added_to_the_cell_muB": 0.0, "atoms": ["Si 0.00 0.00 0.00", "Nb 0.00 0.00 2.80", "Nb 0.00 0.00 -2.80", "Nb 1.33 -2.30 -0.94", "Nb -1.32 2.30 0.93", "Nb 2.65 0.00 0.94", "Nb -2.65 0.00 -0.94", "Nb -1.33 -2.30 0.94", "Nb 1.33 2.30 -0.94", "Nb 2.62 0.00 -1.86", "Nb -1.31 -2.27 -1.86", "Nb -2.62 0.00 1.86", "Nb 1.31 -2.27 1.86", "Nb 1.31 2.27 1.86", "Nb -1.31 2.27 -1.86"]}}, "run_times": ["PBEsol relaxation of the host alone in the dipole's cell, with a search for lower electronic states, in our DFT code (414 atoms): 89 s on one H100.", "a search of a defect's sites and shapes, with the learned potential PET-MAD, 2 runs (216 to 414 atoms): 54 to 94 s each on 16 vCPUs (Intel Xeon).", "PBEsol relaxation of the defect in the dipole's cell, with a search for lower electronic states, in our DFT code, 3 runs (414 atoms): 79 to 95 s each on one H100.", "PBEsol single point of the host alone in the dipole's cell, on a finer mesh, in our DFT code (414 atoms): 35 s on one H100.", "PBEsol single point of the defect in the dipole's cell, on a finer mesh, in our DFT code (414 atoms): 31 s on one H100.", "r²SCAN single point of the defect in the dipole's cell, with a search for lower electronic states, in our DFT code (414 atoms): 138 s on one H100.", "r²SCAN single point of the host alone in the dipole's cell, with a search for lower electronic states, in our DFT code (414 atoms): 125 s on one H100.", "RPBE single point of the defect in the dipole's cell, with a search for lower electronic states, in our DFT code (414 atoms): 77 s on one H100.", "RPBE single point of the host alone in the dipole's cell, with a search for lower electronic states, in our DFT code (414 atoms): 71 s on one H100.", "PBEsol relaxation of the host alone in the perfect supercell, with a search for lower electronic states, in our DFT code (216 atoms): 707 s on 16 vCPUs (AMD EPYC).", "PBEsol relaxation of the defect in the perfect supercell, with a search for lower electronic states, in our DFT code (216 atoms): 28 s on one H100.", "PBEsol single point of the host alone in the perfect supercell, on a finer mesh, in our DFT code (216 atoms): 22 s on one H200.", "PBEsol single point of the defect in the perfect supercell, on a finer mesh, in our DFT code (216 atoms): 20 s on one H100.", "r²SCAN single point of the defect in the perfect supercell, with a search for lower electronic states, in our DFT code (216 atoms): 47 s on one H100.", "r²SCAN single point of the host alone in the perfect supercell, with a search for lower electronic states, in our DFT code (216 atoms): 1,597 s on 16 vCPUs (AMD EPYC).", "RPBE single point of the defect in the perfect supercell, with a search for lower electronic states, in our DFT code (216 atoms): 26 s on one H100.", "RPBE single point of the host alone in the perfect supercell, with a search for lower electronic states, in our DFT code (216 atoms): 891 s on 16 vCPUs (AMD EPYC)."]}